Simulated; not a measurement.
{"formula": "Ba5BiAs2", "space_group": "I4/mcm", "property": "Bader charges", "method": {"name": "r²SCAN+rVV10, with Bader's analysis of the density", "program": "our DFT code", "known_error": "In our tests on over 100 crystals, our DFT code's and VASP's mean charges of an element differed by 0.01 e in the median, and by about 0.3 e at most, in perchlorates, where our DFT code's match a calculation with all the electrons."}, "notes": ["Sites are numbered by element in the order of the structure's list, and are given only where an element's atoms differ by 0.05 e or more.", "A Bader charge is not an oxidation state: in a salt it's usually smaller, and in an alloy it also counts how the atoms share the space.", "Our own script averages the atoms' charges, and gives any maximum of the density on a bond between two like atoms of a non-metal or metalloid to those atoms.", "Electrons between the atoms, as in an electride, count as an atom's unless the density has a maximum there.", "The values leave out spin–orbit coupling.", "The remaining notes are on the crystal's structure and ground state.", "r²SCAN+rVV10 can give a metal moments that are too large, or that the real one lacks, and can choose the wrong order."], "caution": "The crystal's structure or ground state is in some doubt; see the notes after the results.", "structure": {"cell": {"a": 9.038, "c": 15.481}, "sites": [["Ba", "4c", 0, 0, 0], ["Ba", "16l", 0.152, 0.652, 0.1338], ["Bi", "4a", 0, 0, 0.25], ["As", "8h", 0.3443, 0.8443, 0]], "relaxed_in": "r²SCAN+rVV10", "starting_structure": "a guess, made by putting other elements into another crystal's structure, and relaxing or resizing it with learned potentials"}, "values": {"mean_charges_e": {"Ba": 1.16, "Bi": -1.92, "As": -1.85}, "charges_of_unlike_sites_e": {"Ba1": 1.24, "Ba2": 1.14}, "mean_basin_volumes_Å3": {"Ba": 32.6, "Bi": 64.7, "As": 42.1}, "electrons_outside_the_atoms_per_formula_unit": 0.19}, "ground_state": {"method": "r²SCAN+rVV10", "program": "our DFT code", "energy_above_hull_meV_per_atom": 0, "magnetic_order": "ferromagnetic", "kind_of_order_is_decided_in_this_method": false}, "notes_on_the_results": {"notes": ["The density has maxima away from the nuclei, whose 0.19 electrons per formula unit belong to no atom.", "The remaining notes are on the crystal's structure and ground state.", "The magnetic order is undecided, since a rougher run with opposed spins, which are slight within the atomic spheres, ended near or below parallel spins and wasn't followed up.", "The ground state's bands, in r²SCAN+rVV10, touch or overlap only slightly, and that functional can close a real gap."]}, "run_times": {"this_property": ["Our DFT code, r²SCAN+rVV10 single point with Bader charges (16 atoms, 75 k-points, spin-polarised): 52 s on 16 vCPUs (AMD EPYC)."]}}